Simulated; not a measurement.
{"film": "amorphous In–Ga–Zn oxide (In:Ga:Zn = 1:4:1)", "defect": "an oxygen vacancy", "series": "Oxygen vacancies in amorphous In–Ga–Zn oxide (In:Ga:Zn = 1:4:1), from site to site", "method": "Plane-wave PAW DFT in our DFT code, at the one k-point (¼, ¼, ¼) and at the film's own fixed lattice. r²SCAN found the structures, with the middle of a smooth cutoff at 330 eV in the searches and then at 540 eV. HSE06, DD-PBE0 and HISS are single points at those structures, at 510 eV. DD-PBE0 has 1/ε∞ = 0.294 of exact exchange, by the film's calculated ε∞, and HISS is a double range-separated hybrid. An even number of electrons was relaxed without spin, and then tested for a lower magnetic state in r²SCAN, but in the hybrids only at saddles with a narrow gap. \"HSE06, relaxed\" is no single point, but has each structure converged again in HSE06. At each charge DFT relaxed starting structures about the site, and for a full shell that stayed there a learned potential proposed more. The lowest form at the site was taken, which needn't be the lowest in the cell. Where hops were searched, it then settled, step by step, into any lower minimum that it reaches with its electrons kept, either over less than 0.2 eV or, if that minimum is no hop away, by a way no higher than its lowest hop. Values are for the settled form unless they say otherwise. A vacancy lies at that O site of the perfect film which is left over when all O are matched to those by the least movement, so it can move while trapped electrons stay on some of the same metals. An ionised one often settles at another site, and its main level then includes that move. Annealing, which wasn't done, would let an ionised one find lower sites and the glass close up further about it, and so raise its levels. A hop moves an O or H by over 1.5 Å to another site, or changes what an H is bonded to. It keeps any trapped electrons at every minimum and saddle on its way, and in r²SCAN has a barrier back of at least 0.15 eV. Its barrier is r²SCAN's highest saddle over the start, with no zero-point energy or correction for images. Where it has several, those within 0.1 eV of that one were tested too, and some lower ones, as where its prefactor is large. Its rate adds the waiting time over any of them that lengthens the wait by a quarter or more in some method. An untested one may still be the slowest. A rate is along that one way, and counts no time in any minimum but the start. A hop's end may fall further. A single hop may be undone, so these aren't the activation energies of diffusion. Climbing-image nudged elastic bands (NEBs) ran towards the likeliest neighbouring minima. A saddle was sought at each hump, and any that converged was relaxed down both sides, until saddles, or NEBs with no hump, joined the two ends, or a few rounds had run. The lowest hops found are given, with each sort of end in turn. Rates are from harmonic transition-state theory with quantum modes and no thermal expansion, times Skodje and Truhlar's tunnelling factor for a parabolic barrier. A prefactor is one saddle's rate divided by exp(−barrier/kT), so it includes the zero-point energy, which the barrier leaves out. Every method's rate has r²SCAN's prefactor, in which any other mode within 15 cm⁻¹ of zero counts as 15. The modes are the whole cell's, at the lower cutoff. Structures and charges are r²SCAN's. In, Ga and Zn count as bonded to O within 2.65, 2.35 and 2.5 Å, and to H within 2.45, 2.2 and 2.25. A bond to O is broken or made if it passes that by 0.15 Å on both sides. Coordinates are in Å from the O, the vacant site, the H or the middle of two H.", "film's_making": "The film is modelled by 8 cubic, periodic and stoichiometric cells of 174 atoms, with no surface and no hydrogen of their own. A learned potential cooled each from a melt, at 10 K/ps from 1,900 to 700 K, at no pressure. r²SCAN relaxed the cells to zero pressure, though a cube keeps a shear stress of about 1 GPa, and aged them: it put a vacancy (neutral, and +2) or a proton at each O, or a hydride beside each metal atom, relaxed, undid that and relaxed again, and kept any form that was over 0.04 eV lower with no O–O or metal–metal bond. A wider search can still find lower ones. A sputtered or ALD film isn't made so, and its structure may differ.", "known_errors": "At 34 sites r²SCAN's search was repeated with twice the effort and another seed. Of their 50 lowest barriers, 37 stayed within 0.05 eV. The rest moved by a median of 24%, and three several-fold, mostly as the defect began in another form. At the full cutoff and with opposite finite differences, 12 hops' r²SCAN prefactors moved by 0.08 of a decade (root mean square; 20%), but the harmonic approximation itself wasn't tested. Converged again in cells eight times as large, in r²SCAN at the lower cutoff, 61 barriers moved by 0.10 eV (root mean square; 12% of their mean), and most where the defect rearranges the film widely. Nine more had saddles whose filled level lay over r²SCAN's conduction edge or within 0.3 eV of it, and at least four of those ionised. Even with their electrons kept at the defect, the nine fell by 25% on average (17% in HSE06 at those structures), and two by over 75%. At the same structures, 31 r²SCAN barriers differed in VASP by 0.05 eV (root mean square; 6%). Against the RPA at the same structures, 36 barriers of defects with H were on average 12% lower in r²SCAN, and 7 to 8% in HSE06 and DD-PBE0, while HISS's scattered by 12%. For 24 of bare vacancies, the root mean square difference was 5% in HSE06 and DD-PBE0, 10% in r²SCAN and 14% in HISS. ", "lab_check": "We found no measured barrier or rate that is known to be this defect's, so these values are unchecked. Models of films' anneals and transistors' drift that were built on like calculations have missed their tests against measurements.", "cell": {"atoms": "In12 Ga48 Zn12 O102", "side_Å": 13.08, "film's_density_g/cm³": 5.53}, "site": "cell 6, site 136 (InGaZn), an O that was chosen at random, apart from its cell's others, but its defect then led to a lower form of the cell, in which it needn't be a typical one", "charges": [{"charge": "+2", "start": {"vacant_O_site_in_the_perfect_film,_which_isn't_the_chosen_one": {"its_metals_(and_how_many_O_each_has)": "Ga at 1.80 Å (4 O), Ga at 1.86 Å (4 O), Zn at 2.02 Å (5 O)", "Bader_charge_e": -1.3, "electron's_potential_energy_over_the_mean_at_O_eV": 0.12}}, "search": "20 relaxations at neighbouring places, 47 NEBs and 49 saddles", "hops": [{"hop": "the vacancy moves", "saddles_on_the_way": 3, "film's_change": {"furthest_move": "O by 2.04 Å", "move_over_0.5_Å": "4 O, 2 Zn, 2 Ga and 1 In", "bonds_broken": "2 In–O, 2 Ga–O and 2 Zn–O", "bonds_made": "1 In–O, 1 Ga–O and 3 Zn–O"}, "saddle": {"its_unstable_mode_moves_most": "O", "moving_O's_metals": "Ga at 1.77 Å (4 O), In at 1.95 Å (4 O)", "atoms_within_3.5_Å_of_the_moving_O_xyz": "O 0.00 0.00 0.00; Ga -0.55 -0.64 -1.56; In -0.67 0.93 1.58; O 1.03 -1.63 -1.95; O 2.96 0.39 -0.16; O -0.71 0.68 -2.89; O -1.99 -1.77 -1.53; O 1.36 1.28 2.59; O -0.43 2.95 1.28; Ga 2.84 0.68 1.66; Ga 2.77 -1.10 -1.60; O 1.40 2.83 -1.32; O -1.16 -0.15 3.23", "imaginary_wavenumber_cm⁻¹": 51}, "end": {"metals_about_the_emptied_site": "InGaZn2"}, "end_over_the_start_eV": {"r²SCAN": 0.57, "HSE06": 0.45, "DD-PBE0": 0.37, "HISS": 0.19, "HSE06, relaxed": 0.44}, "barrier_eV": {"r²SCAN": 0.88, "HSE06": 0.7, "DD-PBE0": 0.62, "HISS": 0.43}, "barrier's_range_across_methods": {"eV": 0.45, "percent_of_their_mean": 69}, "zero-point_change_eV": 0.08, "other_saddles_that_slow_it": [{"over_r²SCAN's_highest_eV": {"r²SCAN": -0.29, "HSE06": -0.17, "DD-PBE0": -0.1, "HISS": 0.05}, "imaginary_wavenumber_cm⁻¹": 132, "zero-point_change_eV": 0.03, "prefactor_THz": {"100 °C": 2.4, "250 °C": 2.9, "400 °C": 3.1}}], "rates": {"100 °C": {"prefactor_THz": 1.0, "log10_of_the_rate_per_second": {"r²SCAN": 0.2, "HSE06": 2.5, "DD-PBE0": 3.7, "HISS": 5.8}, "range_in_decades": 5.6}, "250 °C": {"prefactor_THz": 1.7, "log10_of_the_rate_per_second": {"r²SCAN": 3.8, "HSE06": 5.5, "DD-PBE0": 6.3, "HISS": 7.7}, "range_in_decades": 3.9}, "400 °C": {"prefactor_THz": 2.2, "log10_of_the_rate_per_second": {"r²SCAN": 5.8, "HSE06": 7.1, "DD-PBE0": 7.7, "HISS": 8.7}, "range_in_decades": 3.0}}, "notes": ["At the saddle, a run in relaxed HSE06 failed.", "Its rates count the other saddle given too, while the barrier and the prefactor beside them are those of r²SCAN's highest alone. A height over it is from single points at both saddles, as the search left them, with spin tested only at a narrow gap."]}, {"hop": "the vacancy moves", "saddles_on_the_way": 2, "at_the_highest": "a rearrangement on the way", "film's_change": {"furthest_move": "O by 1.60 Å", "move_over_0.5_Å": "8 O, 1 Zn and 5 Ga", "bonds_broken": "1 In–O, 5 Ga–O and 2 Zn–O", "bonds_made": "1 In–O, 5 Ga–O and 1 Zn–O"}, "saddle": {"its_unstable_mode_moves_most": "Zn", "moving_O's_metals": "Ga at 1.97 Å (5 O), In at 2.12 Å (5 O), In at 2.13 Å (4 O)", "atoms_within_3.5_Å_of_the_moving_O_xyz": "O 0.00 0.00 0.00; Ga 0.55 1.74 0.73; In -0.78 0.81 -1.79; In 1.77 -0.85 0.84; O 0.27 2.45 -1.03; O 2.27 1.13 0.84; O -0.29 1.19 2.54; O -1.71 -1.15 -2.17; Ga -1.27 -0.34 2.88; O -1.27 -2.01 2.10; O -2.82 1.20 -1.15; Zn -0.88 -2.89 -1.65", "imaginary_wavenumber_cm⁻¹": 30}, "end": {"metals_about_the_emptied_site": "InGa2"}, "end_over_the_start_eV": {"r²SCAN": 0.46, "HSE06": 0.46, "DD-PBE0": 0.46, "HISS": 0.53, "HSE06, relaxed": 0.46}, "barrier_eV": {"r²SCAN": 1.08, "HSE06": 1.06, "DD-PBE0": 1.05, "HISS": 1.11}, "barrier's_range_across_methods": {"eV": 0.05, "percent_of_their_mean": 5}, "zero-point_change_eV": 0.02, "rates": {"100 °C": {"prefactor_THz": 1.6, "log10_of_the_rate_per_second": {"r²SCAN": -2.4, "HSE06": -2.1, "DD-PBE0": -2.0, "HISS": -2.7}, "range_in_decades": 0.7}, "250 °C": {"prefactor_THz": 1.8, "log10_of_the_rate_per_second": {"r²SCAN": 1.8, "HSE06": 2.1, "DD-PBE0": 2.1, "HISS": 1.6}, "range_in_decades": 0.5}, "400 °C": {"prefactor_THz": 1.9, "log10_of_the_rate_per_second": {"r²SCAN": 4.2, "HSE06": 4.4, "DD-PBE0": 4.4, "HISS": 4.0}, "range_in_decades": 0.4}}, "notes": ["At the saddle, a run in relaxed HSE06 failed."]}, {"hop": "the vacancy moves", "saddles_on_the_way": 4, "at_the_highest": "a rearrangement on the way", "film's_change": {"furthest_move": "O by 1.61 Å", "move_over_0.5_Å": "8 O, 3 Ga and 3 In", "bonds_broken": "2 In–O and 2 Ga–O", "bonds_made": "2 In–O, 3 Ga–O and 2 Zn–O"}, "saddle": {"its_unstable_mode_moves_most": "O", "moving_O's_metals": "Zn at 2.00 Å (4 O), Ga at 2.02 Å (5 O), In at 2.06 Å (4 O)", "atoms_within_3.5_Å_of_the_moving_O_xyz": "O 0.00 0.00 0.00; Zn -0.74 -1.70 0.74; Ga 1.58 0.12 -1.26; In -0.48 1.66 1.12; O 0.34 -0.63 -2.52; O 2.01 1.73 -0.13; Ga -1.26 0.21 -2.40; O -0.44 -3.00 -0.75; O -1.27 0.76 2.81; O -2.67 -0.64 -1.81; O 3.09 -0.99 -0.92; O -2.62 -2.09 0.66; Zn 1.89 -1.28 2.60; O 0.03 -2.31 2.59", "imaginary_wavenumber_cm⁻¹": 83}, "end": {"metals_about_the_emptied_site": "InGaZn"}, "end_over_the_start_eV": {"r²SCAN": 0.77, "HSE06": 0.83, "DD-PBE0": 0.81, "HISS": 0.77, "HSE06, relaxed": 0.84}, "barrier_eV": {"r²SCAN": 1.23, "HSE06": 1.11, "DD-PBE0": 1.05, "HISS": 0.88, "HSE06, relaxed": 1.12}, "barrier's_range_across_methods": {"eV": 0.35, "percent_of_their_mean": 33}, "zero-point_change_eV": 0.07, "other_saddles_that_slow_it": [{"over_r²SCAN's_highest_eV": {"r²SCAN": -0.14, "HSE06": -0.05, "DD-PBE0": -0.04, "HISS": 0.01}, "imaginary_wavenumber_cm⁻¹": 62, "zero-point_change_eV": 0.05, "prefactor_THz": {"100 °C": 0.3, "250 °C": 0.41, "400 °C": 0.47}}], "rates": {"100 °C": {"prefactor_THz": 0.15, "log10_of_the_rate_per_second": {"r²SCAN": -5.5, "HSE06": -3.8, "DD-PBE0": -3.0, "HISS": -0.9, "HSE06, relaxed": -4.0}, "range_in_decades": 4.6}, "250 °C": {"prefactor_THz": 0.23, "log10_of_the_rate_per_second": {"r²SCAN": -0.5, "HSE06": 0.6, "DD-PBE0": 1.2, "HISS": 2.7, "HSE06, relaxed": 0.5}, "range_in_decades": 3.2}, "400 °C": {"prefactor_THz": 0.28, "log10_of_the_rate_per_second": {"r²SCAN": 2.2, "HSE06": 3.1, "DD-PBE0": 3.5, "HISS": 4.6, "HSE06, relaxed": 2.9}, "range_in_decades": 2.4}}, "notes": ["Its rates count the other saddle given too, while the barrier and the prefactor beside them are those of r²SCAN's highest alone. A height over it is from single points at both saddles, as the search left them, with spin tested only at a narrow gap. Relaxed HSE06 takes HSE06's."]}]}, {"charge": "0", "start": {"vacant_O_site_in_the_perfect_film": {"its_metals_(and_how_many_O_each_has)": "Ga at 1.84 Å (4 O), In at 2.05 Å (5 O), Zn at 2.06 Å (5 O)", "Bader_charge_e": -1.29, "electron's_potential_energy_over_the_mean_at_O_eV": 0.51}, "trapped_electrons": {"of_the_highest_filled_level": "In with 4 O has 18% (and gains 0.62 e), Ga with 3 O has 18% (and gains 0.57 e)", "closest_of_those_metals": "In–Ga at 2.64 Å, against 3.45 in the perfect film"}}, "search": "14 relaxations at neighbouring places, 55 NEBs and 53 saddles", "ionising": "It can give electrons to the conduction band. In r²SCAN the lowest such way found has its top 1.67 eV over the start. That is only an upper bound, and has no rate, since the band lies well over its true edge at this k-point.", "hops": [{"hop": "the vacancy moves", "saddles_on_the_way": 4, "film's_change": {"furthest_move": "O by 2.45 Å", "move_over_0.5_Å": "8 O, 2 Zn and 3 Ga", "bonds_broken": "1 In–O, 3 Ga–O and 3 Zn–O", "bonds_made": "1 In–O, 3 Ga–O and 1 Zn–O"}, "saddle": {"its_unstable_mode_moves_most": "O", "moving_O's_metals": "Ga at 1.85 Å (3 O), Zn at 1.87 Å (4 O), In at 2.18 Å (5 O)", "atoms_within_3.5_Å_of_the_moving_O_xyz": "O 0.00 0.00 0.00; Ga 1.15 0.40 -1.40; Zn -1.87 0.09 0.03; In 1.37 0.93 1.43; Zn 1.18 -2.30 1.20; O 2.23 -1.13 -1.60; O -0.71 -2.71 1.05; O 2.62 -0.96 1.14; O 0.59 1.22 -2.95; O -2.21 0.52 2.34; O -2.77 1.28 -1.18; O 0.56 0.22 3.23; O -3.16 -1.27 0.45", "imaginary_wavenumber_cm⁻¹": 57}, "end": {"trapped_electrons": {"of_the_highest_filled_level": "Ga with 3 O has 31% (and gains 0.82 e), In with 5 O has 6% (and gains 0.18 e), Zn with 3 O has 6% (and gains 0.09 e)", "closest_of_those_metals": "Ga–Zn at 2.66 Å, against 3.15 in the perfect film"}, "metals_about_the_emptied_site": "InGaZn"}, "end_over_the_start_eV": {"r²SCAN": 0.85, "HSE06": 0.89, "DD-PBE0": 0.94, "HISS": 1.09, "HSE06, relaxed": 0.88}, "barrier_eV": {"r²SCAN": 1.49, "HSE06": 1.65, "DD-PBE0": 1.78, "HISS": 2.06, "HSE06, relaxed": 1.73}, "barrier's_range_across_methods": {"eV": 0.58, "percent_of_their_mean": 33}, "zero-point_change_eV": -0.02, "rates": {"100 °C": {"prefactor_THz": 15.0, "log10_of_the_rate_per_second": {"DD-PBE0": -10.8, "HISS": -14.7}, "range_in_decades": 3.8}, "250 °C": {"prefactor_THz": 14.0, "log10_of_the_rate_per_second": {"DD-PBE0": -4.0, "HISS": -6.7}, "range_in_decades": 2.7}, "400 °C": {"prefactor_THz": 14.0, "log10_of_the_rate_per_second": {"DD-PBE0": -0.2, "HISS": -2.3}, "range_in_decades": 2.1}}, "notes": ["At the saddle, in r²SCAN, HSE06 and relaxed HSE06, the highest filled level lies over the conduction edge or within 0.3 eV of it, so in a larger cell the band may take its electrons."]}]}], "note_on_the_runs": "A run of rough relaxations has up to four, with the time of all and the steps of the longest.", "run_times": ["rough r²SCAN relaxations of a search, in our DFT code, 20 runs (173 atoms): 148 to 2,236 s each on 4 vCPUs (AMD EPYC, Intel Xeon).", "rough r²SCAN bands, with their saddles and descents, in our DFT code, 90 runs (173 atoms): 228 to 4,632 s each on 4 vCPUs (AMD EPYC, Intel Xeon).", "rough r²SCAN bands, with their saddles and descents, in our DFT code, 50 runs (173 atoms): 12 to 78 s each on one H100.", "rough r²SCAN bands, with their saddles and descents, in our DFT code, 25 runs (173 atoms): 426 to 2,750 s each on 8 vCPUs (AMD EPYC 9755).", "r²SCAN saddle search and single point, in our DFT code, 5 runs (173 atoms): 15 to 39 s each on one H100.", "single points in HSE06, DD-PBE0, HISS, with the search for lower states, in our DFT code, 8 runs (173 atoms): 39 to 118 s each on one H100.", "r²SCAN relaxation and single point, in our DFT code, 4 runs (173 atoms): 13 to 23 s each on one H100.", "HSE06 relaxation and single point, in our DFT code, 4 runs (173 atoms): 22 to 48 s each on one H100.", "the whole cell's rough r²SCAN force constants, by finite differences, in our DFT code, 9 runs (173 atoms): 184 to 212 s each on one H100.", "HSE06 saddle search and single point, in our DFT code, 2 runs (173 atoms): 30 to 48 s each on one H100.", "single points in r²SCAN, HSE06, DD-PBE0, HISS, with the search for lower states, in our DFT code, 5 runs (173 atoms): 43 to 66 s each on one H100."]}